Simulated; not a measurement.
{"material": "Fm-3m RbBr(110) on I-42d CdSnAs₂(110)", "family": "junctions of semiconductors and insulators", "design": {"substrate": "CdSnAs2", "film": "RbBr", "fit": 1}, "method": "One abrupt interface between two stoichiometric slabs in vacuum, at 0 K, with the film strained to the substrate. Indices are on the axes of each space group's standard setting. Each crystal was relaxed beforehand in r²SCAN+rVV10 in VASP. The learned potential PET-MAD ranked its faces and endings, and with D3 chose the arrangement, and but for magnetic metals and some other magnets set the film's thinning and inner displacements and each slab's far face, which DFT holds as they are. r²SCAN+rVV10 in our DFT code (PAW, 480 eV, dipole correction) relaxed up to 6 Å on each side of the interface, and the same atoms of each slab alone, for up to three pairs of endings. The values are those of the pair with the highest work of separation less the cost of its two cuts, which is the potential's less what the bare slabs gain in DFT. Band edges are those of the unstrained bulk crystals in HSE06, plus any spin–orbit shift from r²SCAN in VASP, lined up by the atoms' potentials in each slab's middle, and followed to the interface along any field there.", "check_against_measurements": {"summary": "The valence offsets were compared with published measurements on 103 pairs, whatever face was measured, and the conduction offsets on 40, many of them derived from measured gaps. They were 0.91 and 0.93 eV off (root mean square). Half of the valence offsets were within 0.38 eV, but 19 missed by over 1 eV, and the worst by 3.9 eV. Sorted afterwards, those with a face that is said to be made neutral by a partly filled plane, or with a warning of a field, did no better than predicting no change, and those with a gap of over 6 eV were about 1.2 eV off. The work and the dipole are unchecked. About a fifth of the library was added after this comparison: most of its magnets, ordered alloys and semimetals, every crystal of over 24 atoms, and those with Pr, Nd or a noble gas.", "properties": {"valence offset": {"bar": "missed, with a mean error in a change of 0.92 eV, against a bar of 0.35 and 1.76 for predicting no change", "least_change_taken_as_resolved": "0.95 eV"}, "conduction offset": {"bar": "missed, with a mean error in a change of 0.70 eV, against a bar of 0.35 and 1.42 for predicting no change", "least_change_taken_as_resolved": "0.95 eV"}}}, "known_limit": "Our DFT code often warns that a k-mesh, which is shifted off Γ, lacks the crystal's symmetry. For 107 bulk crystals with that warning, the HSE06 gaps were within 0.1 eV of VASP's. Its effect on the slabs is untested.", "warnings": ["Nothing tests how far the two crystals would react in time, or whether this interface could be grown. Other faces, endings or oxygen contents can give very different values."], "caution": "Some of these results are doubtful; see the notes after them.", "substrate": {"formula": "CdSnAs2", "space_group": "I-42d", "lattice_lengths_A": [6.121, 6.121, 11.989], "face": "(110)", "cells_in_the_ending": 1, "outer_planes_before_relaxing": "CdSnAs₂, CdSnAs₂ at 2.2 Å", "on_the_relaxed_bare_face": "each element's outermost atom lies at a depth of 0.0 Å for As, 0.9 Å for Cd and 0.9 Å for Sn", "hse06_gap_eV": 0.19, "r2scan_rvv10_gap_without_spin_orbit_coupling_eV": 0.05, "spin_orbit_coupling_included": true, "bare_ionisation_energy_eV": 5.1, "bare_electron_affinity_eV": 4.91}, "film": {"formula": "RbBr", "space_group": "Fm-3m", "lattice_lengths_A": [6.857, 6.857, 6.857], "face": "(110)", "cells_in_the_ending": 1, "outer_planes_before_relaxing": "RbBr, RbBr at 2.4 Å", "on_the_relaxed_bare_face": "each element's outermost atom lies at a depth of 0.0 Å for Br and 0.0 Å for Rb", "note": "The lattice lengths are the unstrained crystal's, and the bare levels the strained film's.", "hse06_gap_eV": 5.36, "r2scan_rvv10_gap_without_spin_orbit_coupling_eV": 4.85, "spin_orbit_coupling_included": true, "bare_ionisation_energy_eV": 6.47, "bare_electron_affinity_eV": 1.11}, "fit": "3 cells of RbBr(110) on 2 of CdSnAs₂(110), with [1-1-2] along [1-10], in 103.8 Å² and 136 atoms; the film is strained by +3.1% and +0.9% in the plane and −1.4% along its normal", "values": {"valence_offset_eV": -2.69, "conduction_offset_eV": 2.48, "work_of_separation_J_per_m2": 0.29, "shortest_distance_across_A": 2.72, "interface_dipole_eV": -1.32, "alignment": "straddling (type I), with the lower conduction edge in CdSnAs₂ and the higher valence edge in CdSnAs₂"}, "standard_errors": {}, "definitions": {"valence_offset_eV": "The film's valence edge less the substrate's.", "conduction_offset_eV": "The film's conduction edge less the substrate's.", "work_of_separation_J_per_m2": "The energy to part the interface into two relaxed slabs, with the film still strained.", "shortest_distance_across_A": "The shortest distance between an atom of the substrate and one of the film.", "interface_dipole_eV": "How far joining raises the film's levels against the substrate's, from where a common vacuum level puts them."}, "search": ["the learned potential PET-MAD, with D3's dispersion, relaxed 32 placings, and has a work of separation of 0.30 J/m² for this one", "CdSnAs₂ ends, before relaxing and in one cell of its face, in CdSnAs₂, CdSnAs₂ at 2.2 Å", "RbBr ends, before relaxing and in one cell of its face, in RbBr, RbBr at 2.4 Å"], "other_endings": [], "bonding": "shortest distance across 2.72 Å (Br–Sn, the film's atom first); contacts within 1.17 times their covalent radii and 0.7 Å of both atoms' shortest: Br–Sn 1.0 per nm² at 2.72 Å, Rb–As 3.9 per nm² at 3.27–3.85 Å, Rb–Cd 1.0 per nm² at 4.04 Å, Rb–Sn 1.0 per nm² at 4.13 Å", "structure": {"cell_A": [[5.067, 7.018, 0.0], [-9.72, 7.018, 0.0], [0.0, 0.0, 56.0]], "symbols": "As Cd Sn As As Cd Sn As As Cd Sn As As Cd Sn As As Cd Sn As As Cd Sn As As Cd Sn As As Cd Sn As As Cd Sn As As Cd Sn As As Cd Sn As As Cd Sn As As Cd Sn As As Cd Sn As As Cd Sn As As Cd Sn As As Cd Sn As As Cd Sn As As Cd Sn As As Cd Sn As As Cd Sn As As Cd Sn As Rb Br Rb Br Rb Br Rb Br Rb Br Rb Br Rb Br Rb Br Rb Br Rb Br Rb Br Rb Br Rb Br Rb Br Rb Br Rb Br Rb Br Rb Br Rb Br Rb Br Rb Br Rb Br Rb Br Rb Br", "substrate_atoms": 88, "positions_from_the_learned_potential_A": [[2.46, 6.3, 7.15], [2.22, 3.85, 8.01], [-2.75, 7.2, 8.01], [-0.15, 2.71, 7.42], [-1.07, 6.18, 9.7], [1.46, 6.98, 9.54], [-1.19, 3.55, 9.67], [-5.97, 9.63, 9.74], [0.03, 2.66, 11.84], [-2.34, 7.03, 11.89], [2.51, 3.5, 11.87], [2.56, 6.13, 11.84], [-5.98, 9.63, 14.0], [-1.16, 3.51, 14.02], [1.37, 7.02, 14.02], [-1.1, 6.16, 14.04], [2.6, 6.16, 16.17], [-7.19, 10.53, 16.18], [-2.33, 7.02, 16.18], [0.04, 2.62, 16.2], [-1.12, 6.13, 18.33], [1.37, 7.02, 18.35], [-1.16, 3.51, 18.35], [-5.96, 9.67, 18.37], [0.06, 2.65, 20.49], [-2.33, 7.02, 20.51], [-7.19, 10.53, 20.51], [2.57, 6.13, 20.53], [-5.98, 9.63, 22.66], [-1.16, 3.51, 22.68], [1.37, 7.02, 22.68], [-1.1, 6.16, 22.7], [2.62, 6.15, 24.83], [-7.17, 10.51, 24.84], [-2.34, 7.03, 24.83], [0.04, 2.67, 24.85], [-1.13, 6.16, 26.98], [1.42, 6.87, 27.09], [-1.17, 3.53, 27.03], [-5.98, 9.56, 27.0], [-0.14, 2.77, 29.3], [4.54, 7.21, 28.73], [2.32, 3.63, 28.91], [2.28, 6.14, 29.44], [-4.93, 6.3, 7.15], [-5.17, 3.85, 8.01], [4.64, 7.2, 8.01], [-2.48, 9.73, 7.42], [-8.47, 6.18, 9.7], [-5.93, 6.98, 9.54], [-3.52, 10.57, 9.67], [1.42, 9.63, 9.74], [-2.3, 9.68, 11.84], [-0.01, 0.01, 11.89], [0.19, 10.52, 11.87], [-4.84, 6.13, 11.84], [1.41, 9.63, 14.0], [-3.49, 10.53, 14.02], [-6.02, 7.02, 14.02], [-8.49, 6.16, 14.04], [-4.8, 6.16, 16.17], [-4.86, 3.51, 16.18], [-9.72, 7.02, 16.18], [-2.29, 9.63, 16.2], [-3.45, 13.14, 18.33], [-6.02, 7.02, 18.35], [-3.49, 10.53, 18.35], [-3.63, 2.65, 18.37], [-2.26, 9.67, 20.49], [-4.65, 14.04, 20.51], [-4.86, 3.51, 20.51], [-4.82, 6.13, 20.53], [1.41, 9.63, 22.66], [-3.49, 10.53, 22.68], [-6.02, 7.02, 22.68], [-8.49, 6.16, 22.7], [-4.83, 6.17, 24.87], [-4.89, 3.53, 24.79], [0.02, 0.05, 24.84], [-2.3, 9.66, 24.84], [-8.52, 6.18, 27.0], [-5.96, 6.92, 27.21], [-3.56, 10.58, 26.96], [1.47, 9.55, 26.9], [-2.38, 9.86, 29.18], [-2.73, 7.27, 28.74], [-5.09, 3.77, 28.56], [-4.93, 6.09, 29.59], [0.5, 8.57, 48.83], [-4.5, 5.06, 48.85], [-6.96, 5.07, 46.57], [-1.96, 8.57, 46.58], [0.5, 8.57, 44.14], [0.43, 5.06, 44.14], [-2.03, 5.06, 41.74], [-1.96, 8.57, 41.74], [0.5, 8.57, 39.35], [-4.5, 5.06, 39.35], [-2.03, 5.06, 36.96], [-1.96, 8.57, 36.96], [0.49, 8.58, 34.61], [0.37, 5.0, 34.63], [-1.93, 4.91, 31.87], [-1.88, 8.22, 32.32], [0.36, 1.55, 48.83], [0.43, 5.06, 48.85], [-2.03, 5.07, 46.57], [-2.1, 1.55, 46.58], [0.36, 1.55, 44.14], [-4.36, 12.08, 44.14], [2.9, 5.06, 41.74], [-2.1, 1.55, 41.74], [0.36, 1.55, 39.35], [0.43, 5.06, 39.35], [2.9, 5.06, 36.96], [-2.1, 1.55, 36.96], [0.38, 1.59, 34.56], [-4.25, 12.08, 34.55], [2.85, 5.46, 32.56], [-2.09, 1.69, 32.45], [-4.43, 8.57, 48.83], [-4.36, 12.08, 48.85], [2.9, 5.07, 46.57], [-6.89, 8.57, 46.58], [-4.43, 8.57, 44.14], [-4.5, 5.06, 44.14], [-6.96, 5.06, 41.74], [-6.89, 8.57, 41.74], [-4.43, 8.57, 39.35], [-4.36, 12.08, 39.35], [-6.96, 5.06, 36.96], [-6.89, 8.57, 36.96], [-4.42, 8.51, 34.4], [-4.53, 5.07, 34.47], [-1.88, 11.6, 32.13], [-6.41, 9.44, 31.16]], "relaxed_positions_A": [[2.46, 6.3, 7.15], [2.22, 3.85, 8.01], [-2.75, 7.2, 8.01], [-0.15, 2.71, 7.42], [-1.07, 6.18, 9.7], [1.46, 6.98, 9.54], [-1.19, 3.55, 9.67], [-5.97, 9.63, 9.74], [0.03, 2.66, 11.84], [-2.34, 7.03, 11.89], [2.51, 3.5, 11.87], [2.56, 6.13, 11.84], [-5.98, 9.63, 14.0], [-1.16, 3.51, 14.02], [1.37, 7.02, 14.02], [-1.1, 6.16, 14.04], [2.6, 6.16, 16.17], [-7.19, 10.53, 16.18], [-2.33, 7.02, 16.18], [0.04, 2.62, 16.2], [-1.12, 6.13, 18.33], [1.37, 7.02, 18.35], [-1.16, 3.51, 18.35], [-5.96, 9.67, 18.37], [0.06, 2.65, 20.49], [-2.33, 7.02, 20.51], [-7.19, 10.53, 20.51], [2.57, 6.13, 20.53], [-5.98, 9.63, 22.66], [-1.16, 3.51, 22.68], [1.37, 7.02, 22.68], [-1.1, 6.16, 22.7], [2.62, 6.15, 24.82], [-7.18, 10.52, 24.84], [-2.34, 7.03, 24.83], [0.03, 2.66, 24.86], [-1.14, 6.16, 26.98], [1.42, 6.86, 27.08], [-1.17, 3.54, 27.03], [-5.97, 9.55, 27.0], [-0.13, 2.76, 29.3], [4.53, 7.21, 28.74], [2.33, 3.62, 28.9], [2.28, 6.13, 29.44], [-4.93, 6.3, 7.15], [-5.17, 3.85, 8.01], [4.64, 7.2, 8.01], [-2.48, 9.73, 7.42], [-8.47, 6.18, 9.7], [-5.93, 6.98, 9.54], [-3.52, 10.57, 9.67], [1.42, 9.63, 9.74], [-2.3, 9.68, 11.84], [-0.01, 0.01, 11.89], [0.19, 10.52, 11.87], [-4.84, 6.13, 11.84], [1.41, 9.63, 14.0], [-3.49, 10.53, 14.02], [-6.02, 7.02, 14.02], [-8.49, 6.16, 14.04], [-4.8, 6.16, 16.17], [-4.86, 3.51, 16.18], [-9.72, 7.02, 16.18], [-2.29, 9.63, 16.2], [-3.45, 13.14, 18.33], [-6.02, 7.02, 18.35], [-3.49, 10.53, 18.35], [-3.63, 2.65, 18.37], [-2.26, 9.67, 20.49], [-4.65, 14.04, 20.51], [-4.86, 3.51, 20.51], [-4.82, 6.13, 20.53], [1.41, 9.63, 22.66], [-3.49, 10.53, 22.68], [-6.02, 7.02, 22.68], [-8.49, 6.16, 22.7], [-4.82, 6.17, 24.86], [-4.9, 3.53, 24.79], [0.02, 0.05, 24.83], [-2.32, 9.65, 24.85], [-8.53, 6.18, 27.01], [-5.96, 6.91, 27.21], [-3.56, 10.58, 26.98], [1.46, 9.55, 26.91], [-2.38, 9.86, 29.2], [-2.74, 7.28, 28.77], [-5.1, 3.78, 28.57], [-4.93, 6.09, 29.59], [0.51, 8.56, 48.82], [-4.49, 5.06, 48.83], [-6.95, 5.06, 46.55], [-1.95, 8.56, 46.56], [0.51, 8.56, 44.12], [0.44, 5.05, 44.12], [-2.02, 5.05, 41.73], [-1.95, 8.56, 41.73], [0.51, 8.56, 39.34], [-4.49, 5.05, 39.34], [-2.02, 5.05, 36.95], [-1.95, 8.56, 36.95], [0.49, 8.57, 34.6], [0.38, 5.0, 34.63], [-1.93, 4.92, 31.94], [-1.88, 8.23, 32.31], [0.37, 1.54, 48.82], [0.44, 5.06, 48.83], [-2.02, 5.06, 46.55], [-2.09, 1.55, 46.56], [0.37, 1.54, 44.12], [-4.35, 12.07, 44.12], [2.91, 5.05, 41.73], [-2.09, 1.54, 41.73], [0.37, 1.54, 39.34], [0.44, 5.05, 39.34], [2.91, 5.05, 36.95], [-2.09, 1.54, 36.95], [0.38, 1.59, 34.58], [-4.25, 12.08, 34.57], [2.88, 5.44, 32.57], [-2.08, 1.68, 32.45], [-4.42, 8.56, 48.82], [-4.35, 12.07, 48.83], [2.91, 5.06, 46.55], [-6.88, 8.56, 46.56], [-4.42, 8.56, 44.12], [-4.49, 5.05, 44.12], [-6.95, 5.05, 41.73], [-6.88, 8.56, 41.73], [-4.42, 8.56, 39.34], [-4.35, 12.07, 39.34], [-6.95, 5.05, 36.95], [-6.88, 8.56, 36.95], [-4.4, 8.51, 34.44], [-4.53, 5.07, 34.47], [-1.9, 11.62, 32.15], [-6.4, 9.43, 31.14]], "largest_force_eV_per_A": 0.02}, "notes_on_the_results": {"warnings": ["r²SCAN inverts CdSnAs₂'s bands, at least with spin–orbit coupling, so its shifts are those of its p and s levels at Γ, which were told apart once beforehand. Its edges are less sure for that.", "The joined cell has rearranged, moving an atom of Br in RbBr by 1.4 Å, and another search could end elsewhere.", "The crystals have begun to react or mix, and the values include that. These atoms have lost at least half of their shortest bonds to their own crystal, and are bonded to the other: 1 Br of RbBr (from Rb to Sn)."]}, "run_times": ["structure search with the learned potential PET-MAD and D3 (136 atoms): 329 s on 16 vCPUs (AMD EPYC).", "r²SCAN+rVV10 potentials and edges of a bulk crystal in our DFT code, 2 runs (2 to 8 atoms): 4 to 7 s each on 16 vCPUs (AMD EPYC).", "HSE06 band edges of a bulk crystal in our DFT code, 2 runs (2 to 8 atoms): 5 to 13 s each on 16 vCPUs (AMD EPYC).", "r²SCAN+rVV10 relaxation of a slab in our DFT code, 3 runs (48 to 136 atoms): 45 to 320 s each on 16 vCPUs (AMD EPYC, Intel Xeon).", "r²SCAN+rVV10 single point of a slab in our DFT code, 3 runs (48 to 136 atoms): 35 to 301 s each on 16 vCPUs (AMD EPYC)."]}